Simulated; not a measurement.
{"material": "amorphous Al₅₂Si₄₈ oxide", "family": "silicate, aluminate and oxynitride glasses", "design": {"Al": 52, "Mg": 0, "Sr": 0, "La": 0, "Y": 0, "Sc": 0, "Ta": 0, "Ti": 0, "nitrogen": 0}, "nominal_atomic_percent": {"Al": 18.98, "Si": 17.52, "O": 63.5}, "method": "One small cell of this glass, which a learned potential quenched from the melt. r²SCAN in the DFT code relaxed the atoms without spin, in a cell whose volume the potential had set, and HSE06 was run on the result. A gap lies between a cell's highest filled and lowest empty levels at Γ, so tail and defect states count. The formation energy is from the elements' crystals and O₂ and N₂ molecules, with no correction. The quench is many orders of magnitude faster than any real melt's, and the glass has no hydrogen or pores, so a deposited film may be denser or lighter. This composition may crystallise or unmix when it is really melted.", "check_against_measurements": "None of these values has been checked against measurements.", "atoms_in_the_cell": {"Al": 16, "O": 52, "Si": 14}, "shows_crystalline_order": false, "formation_energy_ev_per_atom": -2.996, "r2scan_gap_ev": 4.345, "hse06_gap_ev": 5.461, "relaxation": {"converged": true, "steps": 6, "energy_change_ev": -0.113, "largest_force_left_ev_per_angstrom": 0.036}, "structure_from_the_learned_potential": {"cubic_cell_side_angstrom": 10.298, "positions_angstrom": {"Al": [[9.14, 5.741, 5.789], [9.295, 0.402, 0.849], [2.846, 1.117, 10.104], [8.072, 4.105, 3.809], [8.535, 10.133, 3.985], [2.428, 7.154, 9.44], [2.283, 4.024, 2.964], [0.968, 1.549, 4.969], [0.611, 4.899, 8.675], [6.674, 0.645, 1.417], [9.304, 3.307, 6.955], [0.414, 8.758, 4.816], [3.475, 5.105, 7.159], [9.673, 7.544, 10.297], [0.706, 5.874, 1.493], [1.524, 8.953, 1.448]], "O": [[7.81, 0.939, 10.251], [9.384, 6.837, 1.753], [4.266, 7.723, 2.611], [5.877, 9.424, 1.288], [5.771, 1.978, 1.935], [0.383, 6.789, 5.272], [3.979, 3.628, 7.89], [4.891, 6.04, 6.757], [1.746, 7.242, 0.884], [4.971, 0.398, 6.403], [5.252, 4.664, 9.945], [4.099, 9.716, 4.182], [8.213, 2.574, 8.044], [0.527, 3.136, 8.83], [8.199, 0.307, 2.326], [1.605, 8.523, 8.785], [9.865, 4.985, 7.274], [0.345, 2.097, 6.576], [2.546, 1.086, 5.377], [6.071, 6.764, 0.911], [9.179, 8.423, 3.91], [5.861, 2.182, 9.14], [2.185, 5.7, 8.388], [8.815, 3.863, 5.374], [3.633, 2.597, 0.06], [7.345, 10.256, 5.204], [3.91, 3.762, 2.784], [0.387, 9.136, 6.51], [2.579, 10.154, 0.886], [1.649, 5.667, 3.289], [7.618, 6.353, 6.295], [2.919, 7.392, 4.923], [4.826, 1.968, 4.378], [6.414, 3.904, 3.602], [8.611, 5.822, 3.933], [9.346, 8.204, 8.741], [1.115, 2.718, 3.547], [1.104, 4.104, 1.531], [1.719, 8.756, 3.269], [7.103, 0.203, 7.855], [4.119, 7.114, 9.572], [2.42, 4.941, 5.723], [6.56, 6.627, 8.668], [9.007, 3.397, 2.53], [2.303, 1.165, 8.468], [0.189, 1.611, 1.185], [6.979, 7.724, 2.98], [6.101, 8.382, 6.68], [10.126, 9.133, 0.859], [0.035, 5.858, 10.044], [10.212, 0.283, 4.384], [10.212, 0.394, 8.62]], "Si": [[6.413, 9.939, 6.494], [1.844, 6.163, 4.873], [3.317, 8.412, 3.724], [6.288, 6.808, 7.051], [0.144, 2.874, 2.144], [0.836, 1.692, 8.153], [7.265, 1.515, 8.756], [5.457, 6.272, 9.8], [0.246, 9.11, 8.102], [5.744, 7.965, 1.917], [8.477, 7.183, 3.101], [5.247, 2.919, 3.131], [4.656, 3.282, 9.303], [4.079, 0.768, 5.113]]}}, "structure_relaxed_by_dft": {"cubic_cell_side_angstrom": 10.298, "positions_angstrom": {"Al": [[9.133, 5.729, 5.798], [9.281, 0.413, 0.854], [2.894, 1.077, 10.06], [8.032, 4.119, 3.812], [8.515, 10.128, 3.982], [2.446, 7.164, 9.398], [2.275, 4.022, 3.04], [0.969, 1.53, 5.0], [0.642, 4.881, 8.666], [6.648, 0.634, 1.415], [9.295, 3.301, 6.944], [0.405, 8.763, 4.832], [3.496, 5.073, 7.127], [9.75, 7.554, 10.296], [0.724, 5.863, 1.496], [1.543, 8.976, 1.448]], "O": [[7.794, 0.944, 10.258], [9.404, 6.838, 1.748], [4.271, 7.739, 2.61], [5.85, 9.413, 1.24], [5.762, 1.958, 1.971], [0.406, 6.8, 5.286], [3.948, 3.567, 7.827], [4.894, 6.038, 6.785], [1.714, 7.262, 0.863], [4.976, 0.408, 6.429], [5.194, 4.679, 9.853], [4.143, 9.74, 4.178], [8.231, 2.575, 8.057], [0.582, 3.124, 8.863], [8.179, 0.298, 2.323], [1.559, 8.511, 8.793], [9.895, 4.962, 7.264], [0.349, 2.097, 6.594], [2.537, 1.04, 5.397], [6.063, 6.714, 0.925], [9.184, 8.421, 3.911], [5.854, 2.177, 9.096], [2.206, 5.697, 8.36], [8.803, 3.867, 5.365], [3.648, 2.569, 0.017], [7.327, 10.279, 5.193], [3.887, 3.754, 2.761], [0.343, 9.148, 6.521], [2.627, 10.143, 0.874], [1.655, 5.697, 3.281], [7.617, 6.326, 6.317], [2.94, 7.422, 4.94], [4.795, 2.001, 4.409], [6.373, 3.936, 3.61], [8.599, 5.832, 3.931], [9.312, 8.218, 8.766], [1.096, 2.724, 3.599], [1.095, 4.088, 1.582], [1.746, 8.783, 3.275], [7.131, 0.186, 7.845], [4.123, 7.161, 9.604], [2.442, 4.937, 5.659], [6.556, 6.666, 8.678], [8.981, 3.374, 2.561], [2.313, 1.115, 8.441], [0.188, 1.597, 1.242], [6.997, 7.771, 2.937], [6.103, 8.377, 6.647], [10.141, 9.16, 0.871], [0.054, 5.837, 10.042], [10.201, 0.283, 4.382], [10.204, 0.405, 8.644]], "Si": [[6.414, 9.938, 6.495], [1.868, 6.196, 4.862], [3.349, 8.441, 3.738], [6.288, 6.815, 7.064], [0.126, 2.869, 2.186], [0.855, 1.685, 8.17], [7.271, 1.51, 8.745], [5.448, 6.278, 9.786], [0.209, 9.118, 8.119], [5.738, 7.959, 1.888], [8.481, 7.193, 3.085], [5.224, 2.921, 3.142], [4.643, 3.27, 9.244], [4.088, 0.774, 5.139]]}}, "run_times": ["a learned potential's quench at 7 K/ps in LAMMPS, 4 melts to a run, 4 runs (400 atoms): 4,923 to 5,080 s each on 4 vCPUs (AMD EPYC).", "a learned potential's quench of 6 small cells in LAMMPS (82 atoms): 286 s on 4 vCPUs (AMD EPYC).", "r²SCAN relaxation, 6 runs (77 to 82 atoms): 20 to 50 s each on 16 vCPUs (AMD EPYC, Intel Xeon).", "r²SCAN single point, 6 runs (77 to 82 atoms): 5 to 10 s each on 16 vCPUs (AMD EPYC).", "HSE06 single point, 6 runs (77 to 82 atoms): 12 to 30 s each on 16 vCPUs (AMD EPYC, Intel Xeon)."]}